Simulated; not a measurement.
{"formula": "CuOsF7", "space_group": "Imma", "property": "a calculation that gave no result", "of": {"calculation": "magnetocrystalline anisotropy", "settings": {"functional": "r2SCAN", "self-consistent": false}}, "method": {"name": "magnetocrystalline anisotropy, for the crystal as relaxed in r²SCAN+U (U = 3 eV on Cu)", "program": "dft"}, "notes": ["The remaining notes are on the crystal's structure and ground state.", "With spin–orbit coupling a gap in r²SCAN+U is usually too narrow, so it needn't be nearer the real one than the gap without.", "The magnetic orders were compared without spin–orbit coupling, which is strong on Os, and can change which is lowest.", "r²SCAN+U can choose the wrong magnetic order, or give one to a crystal that really has none."], "caution": "The crystal's structure or ground state is in some doubt; see the notes after the results.", "structure": {"cell": {"a": 7.041, "b": 11.169, "c": 6.938}, "sites": [["Cu", "4c", 0.25, 0.25, 0.25], ["Os", "4a", 0, 0, 0], ["F", "4e", 0, 0.25, 0.3301], ["F", "8h", 0, 0.0291, 0.7354], ["F", "16j", 0.1893, 0.1195, 0.0366]], "relaxed_in": "r²SCAN+U (U = 3 eV on Cu)", "starting_structure": "a guess, made by putting other elements into another crystal's structure, and relaxing or resizing it with learned potentials"}, "ground_state": {"method": "r²SCAN+U", "program": "dft", "energy_above_hull_meV_per_atom": 4, "magnetic_order": "antiferromagnetic"}, "notes_on_the_results": {"notes": ["The anisotropy is not settled, since second variation couldn't be solved, and self-consistent runs alone aren't made for an order of so low a symmetry. The finest k-mesh has 32 points, with a smearing of 0.05 eV.", "The remaining notes are on the crystal's structure and ground state.", "In rougher runs, whose k-points may differ, another magnetic order lies only 1.4 meV per Cu or Os atom above the one that is given, and has a gap in r²SCAN+U that is about 0.3 eV narrower.", "In its magnetic order, a distortion strains the crystal by up to 0.5% and shifts atoms by up to 0.02 Å, which is averaged out in the structure that is given.", "The crystal has moments on Os, which has no U, and in our tests on such compounds the gap in r²SCAN+U was typically a third of HSE06's."]}, "run_times": {"this_calculation": ["r²SCAN single point with force-theorem magnetic anisotropy, stopped by an error (18 atoms, 32 k-points, spin-polarised): 83 s on 16 vCPUs (Intel Xeon).", "r²SCAN single point (18 atoms, 32 k-points, spin-polarised): 32 s on 16 vCPUs (Intel Xeon).", "pymatgen, Ewald sums of magnetic dipoles: 1 s on 4 vCPUs (AMD EPYC).", "Together these used 31 vCPU-minutes."]}}